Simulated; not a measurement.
{"material": "amorphous Ge₃₄Si₁₄Sb₉Se₄₃", "family": "chalcogenide glasses", "design": {"Ge": 34, "As": 0, "Sb": 9, "Si": 14, "Ga": 0, "chalcogens": {"Se": 100}}, "nominal_atomic_percent": {"Ge": 34, "Si": 14, "Sb": 9, "Se": 43.0}, "method": "One small cell of this glass, which a learned potential quenched from the melt. r²SCAN-D3 in the DFT code relaxed the atoms without spin, in a cell whose volume the potential had set, and HSE06 was run on the result. A gap lies between a cell's highest filled and lowest empty levels at Γ. The gap without tail states leaves about four orbitals per hundred atoms out of each band. The formation energy is from the elements' crystals, with no correction. The quench is many orders of magnitude faster than any real melt's, and the glass has no hydrogen or pores, so a deposited film may be denser or lighter. This composition may crystallise or unmix when it is really melted. In tests r²SCAN-D3 lowered the potential's resting cells by 20 to 75 meV/atom, so the potential's structures are approximate.", "check_against_measurements": "None of these values has been checked against measurements.", "atoms_in_the_cell": {"Ge": 27, "Sb": 8, "Se": 34, "Si": 11}, "shows_crystalline_order": false, "formation_energy_ev_per_atom": -0.118, "r2scan_gap_ev": 0.686, "r2scan_gap_without_tail_states_ev": 1.528, "hse06_gap_ev": 0.955, "hse06_gap_without_tail_states_ev": 1.903, "relaxation": {"converged": true, "steps": 13, "energy_change_ev": -2.239, "largest_force_left_ev_per_angstrom": 0.05}, "structure_from_the_learned_potential": {"cubic_cell_side_angstrom": 13.14, "positions_angstrom": {"Ge": [[7.796, 12.708, 3.881], [8.153, 5.88, 5.155], [4.598, 5.41, 0.535], [7.157, 10.296, 4.748], [8.66, 8.278, 4.478], [1.384, 12.058, 12.17], [2.383, 1.901, 8.93], [8.374, 2.06, 3.09], [12.216, 11.141, 11.398], [2.964, 5.051, 10.609], [9.379, 3.382, 7.19], [11.344, 1.562, 10.886], [10.204, 8.128, 2.525], [2.692, 3.404, 4.465], [5.394, 0.052, 5.331], [3.593, 7.652, 0.487], [9.407, 3.696, 4.676], [4.597, 1.321, 9.869], [5.002, 12.082, 9.656], [3.119, 3.344, 6.997], [3.49, 10.943, 11.244], [0.207, 11.636, 2.5], [4.714, 9.802, 13.11], [10.417, 7.719, 11.199], [3.215, 5.49, 8.192], [11.277, 3.009, 8.73], [9.715, 8.947, 0.2]], "Sb": [[5.241, 7.126, 7.387], [3.572, 9.362, 6.678], [6.683, 5.293, 2.178], [2.724, 9.05, 9.566], [1.074, 3.181, 10.878], [1.812, 7.226, 11.679], [5.765, 11.147, 7.097], [12.616, 5.2, 9.55]], "Se": [[2.042, 10.94, 4.056], [7.433, 12.146, 1.514], [9.888, 9.171, 6.346], [8.867, 8.757, 9.589], [0.973, 6.141, 7.65], [12.177, 9.403, 3.408], [7.124, 11.776, 10.741], [6.662, 4.423, 10.169], [5.782, 5.954, 4.604], [1.238, 10.314, 0.652], [0.393, 4.85, 4.209], [12.77, 6.033, 0.669], [11.003, 12.481, 9.58], [5.276, 8.171, 10.013], [2.761, 4.02, 1.401], [9.417, 4.84, 0.408], [7.141, 8.802, 12.961], [11.833, 2.361, 1.887], [12.361, 1.757, 6.966], [6.188, 2.803, 2.516], [8.197, 1.507, 8.226], [1.583, 1.238, 4.512], [3.897, 0.006, 1.825], [8.34, 5.53, 7.542], [12.368, 9.001, 10.342], [2.45, 7.556, 2.622], [10.297, 12.546, 4.272], [5.436, 2.73, 6.607], [10.446, 11.18, 13.073], [5.199, 9.775, 3.434], [4.686, 1.914, 12.18], [1.675, 12.751, 8.604], [12.847, 11.002, 6.622], [9.248, 1.481, 12.234]], "Si": [[11.444, 4.082, 3.396], [10.851, 5.831, 1.961], [5.311, 11.325, 1.748], [3.234, 12.863, 4.018], [12.623, 12.845, 7.943], [11.133, 10.63, 5.127], [1.323, 5.633, 2.193], [6.277, 2.596, 8.769], [9.706, 2.587, 1.048], [7.105, 9.485, 10.779], [4.905, 4.129, 11.645]]}}, "structure_relaxed_by_dft": {"cubic_cell_side_angstrom": 13.14, "positions_angstrom": {"Ge": [[7.977, 12.684, 3.673], [8.134, 5.883, 5.108], [4.77, 5.35, 0.55], [7.28, 10.501, 5.04], [8.544, 8.278, 4.402], [1.403, 12.471, 12.354], [2.387, 1.9, 8.948], [8.453, 2.034, 2.979], [12.417, 11.374, 11.328], [3.07, 4.963, 10.581], [9.378, 3.439, 7.144], [11.365, 1.626, 10.967], [10.227, 8.209, 2.482], [2.596, 3.403, 4.335], [5.188, 13.138, 5.295], [3.67, 7.571, 0.41], [9.428, 3.677, 4.624], [4.632, 1.182, 9.842], [5.035, 11.883, 9.735], [2.902, 3.325, 6.918], [3.263, 11.132, 11.27], [0.125, 11.459, 2.493], [3.955, 10.071, 0.276], [10.879, 7.573, 11.224], [3.238, 5.426, 8.198], [11.226, 2.957, 8.679], [10.01, 8.967, 0.077]], "Sb": [[5.079, 7.393, 7.747], [2.922, 9.235, 7.111], [6.679, 5.277, 2.387], [2.165, 9.117, 9.914], [1.149, 3.206, 10.926], [1.806, 6.965, 11.71], [5.134, 11.103, 7.162], [12.637, 5.064, 9.505]], "Se": [[1.943, 10.963, 4.145], [7.329, 12.1, 1.322], [10.034, 8.856, 6.237], [9.252, 8.649, 9.707], [1.016, 6.26, 7.724], [12.299, 9.186, 3.477], [7.238, 11.506, 10.586], [6.569, 4.421, 9.842], [5.708, 5.866, 4.733], [1.463, 10.322, 0.571], [0.42, 4.919, 4.142], [12.821, 6.137, 0.655], [10.973, 12.579, 9.642], [5.394, 8.102, 10.347], [2.738, 4.062, 1.134], [9.469, 4.934, 0.402], [7.567, 8.661, 13.066], [11.901, 2.404, 1.824], [12.252, 1.678, 6.891], [6.216, 2.758, 2.518], [8.126, 1.48, 7.989], [1.33, 1.319, 4.223], [3.837, 0.146, 1.862], [8.441, 5.604, 7.475], [12.564, 9.289, 10.033], [2.617, 7.477, 2.628], [10.475, 12.375, 4.112], [5.222, 2.592, 6.472], [10.845, 11.23, 0.012], [5.159, 10.231, 3.814], [4.87, 1.887, 12.119], [1.576, 12.747, 8.755], [12.792, 10.98, 6.667], [9.192, 1.607, 12.179]], "Si": [[11.468, 4.098, 3.332], [10.904, 5.905, 1.94], [5.24, 11.468, 1.876], [3.02, 12.955, 4.024], [12.574, 12.857, 7.935], [11.14, 10.473, 5.135], [1.384, 5.675, 2.103], [6.194, 2.477, 8.6], [9.758, 2.663, 0.97], [7.375, 9.223, 10.865], [5.022, 4.09, 11.568]]}}, "run_times": ["a learned potential's quench at 0.5 K/ps in LAMMPS, 4 melts to a run, 4 runs (400 atoms): 6,610 to 6,831 s each on 4 vCPUs (AMD EPYC).", "a learned potential's quench of 6 small cells in LAMMPS (80 atoms): 292 s on 4 vCPUs (AMD EPYC).", "r²SCAN-D3 relaxation, 6 runs (78 to 81 atoms): 135 to 252 s each on 16 vCPUs (AMD EPYC, Intel Xeon).", "r²SCAN-D3 single point, 6 runs (78 to 81 atoms): 8 to 34 s each on 16 vCPUs (AMD EPYC, Intel Xeon).", "HSE06 single point, 6 runs (78 to 81 atoms): 31 to 122 s each on 16 vCPUs (AMD EPYC, Intel Xeon)."]}